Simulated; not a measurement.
{"series": "Pairs of B on a site of Ga with a defect between the sites in wurtzite GaN, at the charge +1", "what_changes": "the partner", "about": "These values are gathered from the members' own records, and the series may have further members that aren't given here. A pair of members is compared in the methods that have both. The methods disagree on it if two put it in opposite orders, each by more than any stated margin, and it's otherwise too close to tell if one is within that margin. Signs are counted likewise. A percentage is null where the mean size is within the margin. Agreement between methods doesn't show that they're right.", "quantities": [{"quantity": "the relaxation volume with the Fermi level tied to the conduction band's edge, in Å³", "methods_and_checks": ["Plane-wave PAW DFT, from supercells' stresses, with each method on its own lattice. Against measurements, and as a share of their mean size, HSE06 missed the volumes of 12 dopants in Si, Ge, GaAs and diamond by 20% on average, the pressure shifts of 16 levels in Si, Ge, GaAs and InP by 19%, and the traceless dipoles of 6 defects in Si and diamond by 26%, with every clear sign right. Most of those levels' shifts are largely the band's own. No other host was checked, and so no oxide or nitride."], "members": [{"member": "an interstitial Ga"}, {"member": "an interstitial H", "HSE06": 1.5, "DD-r²SCAN": 1.5, "r²SCAN": 1.4}, {"member": "an interstitial Li", "HSE06": -2.2, "DD-r²SCAN": -1.9, "r²SCAN": -1.9}, {"member": "an interstitial N", "HSE06": 5.9, "DD-r²SCAN": 5.9, "r²SCAN": 5.8}]}]}